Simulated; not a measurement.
{"formula": "K4PoSe", "space_group": "P4/mmm", "property": "band gap", "method": {"name": "HSE06, without phonons or spin–orbit coupling, but for the values that name the coupling", "program": "dft", "known_error": "We have no test against measurement on compounds of Po or At, and in our tests on 56 of Tl, Pb or Bi, HSE06 without spin–orbit coupling missed the measured gap by 0.5 eV on average, and was usually too wide."}, "notes": ["The change that spin–orbit coupling makes to the gap is from HSE06 made self-consistent with it.", "In our tests on 16 gaps under 4 eV, HSE06 with the coupling was 0.2 eV narrower than measured on average, and it can be 1 eV narrower in an ionic crystal.", "The remaining notes are on the crystal's structure and ground state.", "Nearly all the compounds of Po from which the hull is built are copies of like elements' compounds, so a missing competing phase is likelier than usual."], "structure": {"cell": {"a": 5.609, "c": 8.012}, "sites": [["K", "4i", 0, 0.5, 0.2668], ["Po", "1a", 0, 0, 0], ["Se", "1d", 0.5, 0.5, 0.5]], "relaxed_in": "r²SCAN+rVV10", "starting_structure": "a guess, made by putting other elements into another crystal's structure, with its cell estimated from like compounds, by learned potentials and a fit to DFT's volumes"}, "values": {"band_gap_eV": 2.38, "gap_type": "indirect", "valence_top_at": "R", "conduction_bottom_at": "Γ", "least_direct_gap_eV": 2.45, "least_direct_gap_at": "Γ", "band_gap_with_spin_orbit_eV": 1.82, "gap_type_with_spin_orbit": "direct, or nearly so", "least_direct_gap_with_spin_orbit_eV": 1.82}, "ground_state": {"method": "r²SCAN+rVV10", "program": "dft", "energy_above_hull_meV_per_atom": 17, "band_gap_eV": 1.97, "band_gap_with_spin_orbit_eV": 1.48, "magnetic_order": "none"}, "run_times": {"this_property": ["HSE06 single point (6 atoms, 32 k-points): 32 s on 16 vCPUs (Intel Xeon).", "HSE06 single point with band energies (6 atoms, 18 k-points, bands at 1 k-point): 10 s on 16 vCPUs (Intel Xeon).", "HSE06+SOC single point with band energies (6 atoms, 18 k-points, bands at 1 k-point): 2.1 min on 16 vCPUs (Intel Xeon).", "Together these used 45 vCPU-minutes."]}}